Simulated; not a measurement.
{"formula": "Y2O(CN2)2", "space_group": "C2/c", "property": "phonon spectrum", "method": {"name": "harmonic phonons by finite displacements in r²SCAN", "program": "The DFT code for the forces and phonopy 4.13 for the interpolation, with our own scripts for the force constants and sums", "known_error": "In our tests of r²SCAN on insulators without moments, the highest optical frequency at Γ, without any longitudinal shift, was typically 1.3% from the measured one (91 crystals) and the entropy at 298 K 1.2% (62), with nine in ten within about 6 and 4%, but one soft polar mode was 30% too low."}, "notes": ["The force constants are from frozen waves at 6 distinct wavevectors, on a superlattice that is at least 11 Å across.", "The LO–TO splitting is from Born charges and ε∞ found by perturbation theory with r²SCAN.", "The optical frequencies at Γ are without the shift of the longitudinal modes.", "The sums over the modes are given whether or not the crystal survives to each temperature, and leave out anharmonicity and thermal expansion.", "An instability between the calculated wavevectors could be missed, as could a weak one to a uniform strain.", "The Debye temperature is that of a Debye spectrum with the same mean frequency, and can lie far from the usual one, which rests on the sound waves.", "The dispersion's lines are in the reciprocal axes of the conventional cell, and run from Γ up to the wave that doubles the primitive cell. A point with * is interpolated, which is least sure for the lowest branches, and can make a real mode imaginary. At ζ = 0 the longitudinal modes have their shift for that direction.", "Wavevectors q are in the reciprocal axes of the conventional cell.", "The remaining notes are on the crystal's structure and ground state.", "The gap in r²SCAN is typically 20 to 30% too narrow, by our tests."], "values": {"has_imaginary_modes": false, "highest_frequency_cm-1": 2152, "optical_frequencies_at_gamma_cm-1": [117, 138, 138, 146, 150, 151, 179, 184, 191, 210, 216, 224, 227, 232, 245, 253, 254, 263, 267, 277, 293, 294, 320, 321, 321, 324, 329, 341, 370, 383, 411, 444, 475, 497, 509, 660, 664, 679, 683, 690, 692, 694, 696, 1300, 1304, 1304, 1309, 2052, 2061, 2065, 2079], "highest_longitudinal_frequency_at_gamma_cm-1": 2152, "frequencies_at_zone_boundary_cm-1": {"q = (1, 0, 0)": [73, 74, 90, 117, 119, 120, 144, 148, 148, 150, 180, 207, 208, 209, 227, 228, 238, 246, 254, 256, 270, 276, 283, 296, 297, 304, 320, 326, 337, 342, 365, 368, 395, 413, 444, 490, 514, 524, 660, 673, 679, 682, 692, 693, 695, 699, 1302, 1304, 1306, 1306, 2048, 2067, 2076, 2117], "q = (1/2, 1/2, 0)": [90, 99, 111, 119, 132, 143, 157, 165, 173, 173, 177, 201, 208, 214, 218, 225, 230, 239, 255, 264, 264, 269, 278, 291, 301, 307, 322, 326, 337, 338, 350, 366, 379, 433, 447, 477, 495, 507, 663, 664, 680, 681, 693, 693, 698, 707, 1302, 1303, 1306, 1307, 2053, 2075, 2085, 2108], "q = (0, 0, 1/2)": [95, 95, 101, 101, 126, 126, 157, 157, 182, 182, 205, 205, 209, 209, 217, 217, 226, 226, 253, 253, 280, 280, 287, 287, 310, 310, 319, 319, 329, 329, 372, 372, 424, 424, 474, 474, 485, 485, 663, 663, 683, 683, 692, 692, 697, 697, 1302, 1302, 1306, 1306, 2058, 2058, 2113, 2113], "q = (1, 0, 1/2)": [100, 100, 115, 115, 129, 129, 156, 156, 166, 166, 182, 182, 198, 198, 224, 224, 243, 243, 247, 247, 260, 260, 297, 297, 309, 309, 318, 318, 347, 347, 388, 388, 429, 429, 468, 468, 477, 477, 665, 665, 685, 685, 690, 690, 697, 697, 1302, 1302, 1306, 1306, 2041, 2041, 2109, 2109], "q = (1/2, 1/2, 1/2)": [109, 112, 120, 128, 131, 135, 143, 159, 174, 177, 186, 204, 205, 218, 219, 227, 230, 246, 252, 253, 267, 268, 288, 296, 302, 321, 321, 325, 327, 336, 374, 377, 417, 418, 458, 460, 470, 485, 663, 665, 680, 684, 693, 695, 696, 699, 1302, 1304, 1305, 1307, 2043, 2076, 2091, 2128]}, "dispersion_cm-1": {"(ζ, 0, 0)": {"ζ = 0": [0, 0, 0, 117, 138, 139, 146, 150, 151, 179, 184, 198, 210, 224, 227, 232, 238, 245, 253, 254, 263, 277, 287, 293, 320, 321, 321, 324, 328, 341, 352, 382, 383, 411, 444, 475, 509, 525, 660, 671, 679, 683, 692, 694, 696, 697, 1301, 1304, 1304, 1309, 2061, 2065, 2079, 2112], "ζ = 1/2*": [45, 46, 90, 107, 125, 131, 138, 148, 150, 164, 187, 196, 208, 210, 228, 237, 245, 248, 249, 260, 265, 278, 278, 298, 308, 309, 322, 324, 336, 337, 357, 376, 393, 412, 443, 483, 511, 525, 660, 672, 679, 682, 692, 694, 696, 698, 1301, 1302, 1306, 1308, 2054, 2067, 2077, 2115], "ζ = 1": [73, 74, 90, 117, 119, 120, 144, 148, 148, 150, 180, 207, 208, 209, 227, 228, 238, 246, 254, 256, 270, 276, 283, 296, 297, 304, 320, 326, 337, 342, 365, 368, 395, 413, 444, 490, 514, 524, 660, 673, 679, 682, 692, 693, 695, 699, 1302, 1304, 1306, 1306, 2048, 2067, 2076, 2117]}, "(0, ζ, 0)": {"ζ = 0": [0, 0, 0, 117, 138, 138, 150, 150, 151, 180, 184, 191, 210, 216, 227, 230, 236, 245, 254, 263, 267, 277, 287, 293, 294, 320, 321, 324, 327, 329, 370, 383, 411, 427, 444, 485, 497, 509, 660, 664, 679, 683, 690, 692, 694, 712, 1300, 1304, 1304, 1309, 2052, 2061, 2079, 2111], "ζ = 1/2*": [85, 88, 120, 126, 130, 149, 149, 155, 169, 183, 185, 203, 206, 213, 223, 225, 232, 234, 253, 261, 267, 271, 276, 292, 294, 314, 318, 329, 331, 341, 349, 371, 377, 439, 440, 479, 493, 508, 662, 665, 680, 681, 693, 693, 698, 708, 1302, 1304, 1304, 1307, 2053, 2072, 2090, 2106], "ζ = 1": [73, 74, 90, 117, 119, 120, 144, 148, 148, 150, 180, 207, 208, 209, 227, 228, 238, 246, 254, 256, 270, 276, 283, 296, 297, 304, 320, 326, 337, 342, 365, 368, 395, 413, 444, 490, 514, 524, 660, 673, 679, 682, 692, 693, 695, 699, 1302, 1304, 1306, 1306, 2048, 2067, 2076, 2117]}, "(0, 0, ζ)": {"ζ = 0": [0, 0, 0, 117, 138, 139, 146, 150, 151, 179, 184, 203, 210, 224, 227, 227, 232, 245, 253, 254, 263, 271, 277, 293, 304, 320, 321, 321, 324, 341, 365, 383, 411, 444, 451, 475, 504, 509, 660, 667, 679, 683, 692, 694, 696, 696, 1301, 1304, 1304, 1309, 2061, 2065, 2079, 2132], "ζ = 1/4*": [52, 55, 97, 118, 123, 129, 138, 162, 163, 179, 192, 202, 216, 217, 223, 224, 232, 232, 248, 256, 266, 281, 282, 293, 305, 317, 318, 322, 325, 336, 367, 378, 416, 436, 456, 479, 497, 498, 661, 665, 681, 684, 691, 693, 696, 697, 1301, 1301, 1306, 1309, 2052, 2072, 2089, 2127], "ζ = 1/2": [95, 95, 101, 101, 126, 126, 157, 157, 182, 182, 205, 205, 209, 209, 217, 217, 226, 226, 253, 253, 280, 280, 287, 287, 310, 310, 319, 319, 329, 329, 372, 372, 424, 424, 474, 474, 485, 485, 663, 663, 683, 683, 692, 692, 697, 697, 1302, 1302, 1306, 1306, 2058, 2058, 2113, 2113]}}, "density_of_states": {"bin_width_cm-1": 200, "percent_of_modes": [22, 38, 10, 15, 0, 0, 7, 0, 0, 0, 7]}, "mean_frequency_cm-1": 539, "mean_frequency_by_element_cm-1": {"Y": 172, "C": 878, "O": 408, "N": 585}, "debye_temperature_of_the_mean_frequency_K": 1033, "widest_gap_cm-1": 729, "branch_groups": [{"branches": 38, "range_cm-1": [0, 525], "kinetic_energy_percent": {"N": 42, "Y": 32, "O": 16, "C": 10}}, {"branches": 8, "range_cm-1": [660, 712], "kinetic_energy_percent": {"C": 65, "N": 34}}, {"branches": 4, "range_cm-1": [1300, 1311], "kinetic_energy_percent": {"N": 100}}, {"branches": 4, "range_cm-1": [2040, 2152], "kinetic_energy_percent": {"C": 71, "N": 29}}], "zero_point_energy_meV_per_atom": 100.2, "vibrational_free_energy_meV_per_atom": {"50 K": 100, "100 K": 99, "200 K": 91, "298 K": 77, "600 K": 1, "1000 K": -149}, "vibrational_entropy_J_per_K_mol_atoms": {"50 K": 0.8, "100 K": 3.8, "200 K": 10.9, "298 K": 17.0, "600 K": 30.3, "1000 K": 41.6}, "isochoric_heat_capacity_J_per_K_mol_atoms": {"50 K": 2.1, "100 K": 7.0, "200 K": 13.6, "298 K": 16.8, "600 K": 21.0, "1000 K": 23.0}, "isochoric_specific_heat_at_298_K_J_per_g_K": 0.554, "mean_on_site_force_constant_N_per_m": {"Y": 186, "C": 885, "O": 167, "N": 500}, "rms_displacement_along_one_axis_at_298_K_Å": {"Y": 0.07, "C": 0.079, "O": 0.077, "N": 0.089}, "rms_displacement_along_one_axis_at_0_K_Å": {"Y": 0.036, "C": 0.055, "O": 0.054, "N": 0.06}, "rms_displacement_by_axis_at_298_K_Å": {"Y": {"a": 0.071, "b": 0.071, "c": 0.068}, "C": {"a": 0.078, "b": 0.079, "c": 0.079}, "O": {"a": 0.078, "b": 0.078, "c": 0.074}, "N": {"a": 0.09, "b": 0.09, "c": 0.091}}}, "structure": {"cell": {"a": 12.813, "b": 5.879, "c": 5.833, "beta": 104.06}, "sites": [["Y", "8f", 0.0994, 0.2126, 0.0754], ["C", "8f", 0.1537, 0.2782, 0.6091], ["O", "4e", 0, 0.9694, 0.25], ["N", "8f", 0.0927, 0.3904, 0.4553], ["N", "8f", 0.2096, 0.1583, 0.7619]], "relaxed_in": "r²SCAN", "starting_structure": "a guess, made by putting other elements into another crystal's structure, and relaxing or resizing it with learned potentials"}, "ground_state": {"method": "r²SCAN", "program": "dft", "energy_above_hull_meV_per_atom": 46, "magnetic_order": "none"}, "notes_on_the_results": {"notes": ["The zone's boundary is listed only where a wave doubles the cell. The softest mode there has 78% of its kinetic energy on Y and 11% on N, and moves the atoms mostly along b."]}, "run_times": {"this_property": ["r²SCAN single point, 29 runs (18 atoms, 48 k-points): 13 to 19 s each on 4 vCPUs (AMD EPYC), summing to 8.3 min.", "r²SCAN single point, 96 runs (36 atoms, 24 k-points): 7 to 18 s each on 16 vCPUs, summing to 18 min.", "r²SCAN DFPT permittivity and Born charges with their ground state (18 atoms, 48 k-points, further k-points of its own for the field's response): 11 s on 16 vCPUs (AMD EPYC).", "phonopy, phonon spectrum and thermal properties from given force constants (18 atoms): 22 s on 4 vCPUs (Intel Xeon).", "phonopy, phonon density of states from given force constants (18 atoms): 10 s on 4 vCPUs (Intel Xeon).", "phonopy, phonon dispersion from given force constants (18 atoms): 1 s on 4 vCPUs (Intel Xeon).", "Together these used 5.5 vCPU-hours."]}}